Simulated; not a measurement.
{"material": "Pnnm PtO₂(110) on Pm-3m LaAlO₃(110)", "family": "junctions of semiconductors and insulators", "design": {"substrate": "LaAlO3 Pm-3m", "film": "PtO2", "fit": 1}, "method": "One abrupt interface between two stoichiometric slabs in vacuum, at 0 K, with the film strained to the substrate. Indices are on the axes of each space group's standard setting. Each crystal was relaxed beforehand in r²SCAN+rVV10 in VASP. The learned potential PET-MAD ranked its faces and endings, and with D3 chose the arrangement, and but for magnetic metals and some other magnets set the film's thinning and inner displacements and each slab's far face, which DFT holds as they are. r²SCAN+rVV10 in our DFT code (PAW, 480 eV, dipole correction) relaxed up to 6 Å on each side of the interface, and the same atoms of each slab alone, for up to three pairs of endings. The values are those of the pair with the highest work of separation less the cost of its two cuts, which is the potential's less what the bare slabs gain in DFT. Band edges are those of the unstrained bulk crystals in HSE06, plus any spin–orbit shift from r²SCAN in VASP, lined up by the atoms' potentials in each slab's middle, and followed to the interface along any field there.", "check_against_measurements": {"summary": "The valence offsets were compared with published measurements on 103 pairs, whatever face was measured, and the conduction offsets on 40, many of them derived from measured gaps. They were 0.91 and 0.93 eV off (root mean square). Half of the valence offsets were within 0.38 eV, but 19 missed by over 1 eV, and the worst by 3.9 eV. Sorted afterwards, those with a face that is said to be made neutral by a partly filled plane, or with a warning of a field, did no better than predicting no change, and those with a gap of over 6 eV were about 1.2 eV off. The work and the dipole are unchecked. About a fifth of the library was added after this comparison: most of its magnets, ordered alloys and semimetals, every crystal of over 24 atoms, and those with Pr, Nd or a noble gas.", "properties": {"valence offset": {"bar": "missed, with a mean error in a change of 0.92 eV, against a bar of 0.35 and 1.76 for predicting no change", "least_change_taken_as_resolved": "0.95 eV"}, "conduction offset": {"bar": "missed, with a mean error in a change of 0.70 eV, against a bar of 0.35 and 1.42 for predicting no change", "least_change_taken_as_resolved": "0.95 eV"}}}, "warnings": ["Nothing tests how far the two crystals would react in time, or whether this interface could be grown. Other faces, endings or oxygen contents can give very different values."], "caution": "Some of these results are doubtful; see the notes after them.", "substrate": {"formula": "LaAlO3", "space_group": "Pm-3m", "lattice_lengths_A": [3.775, 3.775, 3.775], "face": "(110)", "cells_in_the_ending": 1, "outer_planes_before_relaxing": "O, LaAlO at 1.3 Å, O₂ at 2.7 Å (the cut goes through a plane of O₂, and leaves it partly filled, with O)", "on_the_relaxed_bare_face": "each element's outermost atom lies at a depth of 0.0 Å for O, 0.9 Å for La and 1.1 Å for Al", "hse06_gap_eV": 4.87, "r2scan_rvv10_gap_without_spin_orbit_coupling_eV": 4.0, "spin_orbit_coupling_included": true, "bare_ionisation_energy_eV": 7.39, "bare_electron_affinity_eV": 2.52}, "film": {"formula": "PtO2", "space_group": "Pnnm", "lattice_lengths_A": [4.501, 4.525, 3.154], "face": "(110)", "cells_in_the_ending": 1, "outer_planes_before_relaxing": "O, O at 0.9 Å, Pt₂ at 1.2 Å, O at 1.5 Å", "on_the_relaxed_bare_face": "each element's outermost atom lies at a depth of 0.0 Å for O and 1.2 Å for Pt", "note": "The lattice lengths are the unstrained crystal's, and the bare levels the strained film's.", "hse06_gap_eV": 2.11, "r2scan_rvv10_gap_without_spin_orbit_coupling_eV": 0.87, "spin_orbit_coupling_included": true, "bare_ionisation_energy_eV": 8.5, "bare_electron_affinity_eV": 6.38}, "fit": "3 cells of PtO₂(110) on 3 of LaAlO₃(110), with [1-10] along [1-11], in 60.5 Å² and 231 atoms; the film is strained by +2.4% and −2.3% in the plane and +0.5% along its normal", "values": {"valence_offset_eV": 0.95, "conduction_offset_eV": -1.8, "work_of_separation_J_per_m2": 2.16, "shortest_distance_across_A": 2.01, "interface_dipole_eV": 2.05, "alignment": "straddling (type I), with the lower conduction edge in PtO₂ and the higher valence edge in PtO₂"}, "standard_errors": {}, "definitions": {"valence_offset_eV": "The film's valence edge less the substrate's.", "conduction_offset_eV": "The film's conduction edge less the substrate's.", "work_of_separation_J_per_m2": "The energy to part the interface into two relaxed slabs, with the film still strained.", "shortest_distance_across_A": "The shortest distance between an atom of the substrate and one of the film.", "interface_dipole_eV": "How far joining raises the film's levels against the substrate's, from where a common vacuum level puts them."}, "search": ["the learned potential PET-MAD, with D3's dispersion, relaxed 32 placings, and has a work of separation of 2.07 J/m² for this one", "LaAlO₃ ends, before relaxing and in one cell of its face, in O, LaAlO at 1.3 Å, O₂ at 2.7 Å (the cut goes through a plane of O₂, and leaves it partly filled, with O)", "PtO₂ ends, before relaxing and in one cell of its face, in O, O at 0.9 Å, Pt₂ at 1.2 Å, O at 1.5 Å"], "other_endings": [], "bonding": "shortest distance across 2.01 Å (O–Al, the film's atom first); contacts within 1.17 times their covalent radii and 0.7 Å of both atoms' shortest: O–Al 3.3 per nm² at 2.01–2.13 Å, Pt–O 5.0 per nm² at 2.01–2.10 Å, O–La 6.6 per nm² at 2.22–3.14 Å", "structure": {"cell_A": [[3.775, 5.338, 0.0], [-7.55, 5.338, 0.0], [0.0, 0.0, 53.76]], "symbols": "O La Al O O O La Al O O O La Al O O O La Al O O O La Al O O O La Al O O O La Al O O O La Al O O O La Al O O O La Al O O O La Al O O O La Al O O O La Al O O O La Al O O O La Al O O O La Al O O O La Al O O O La Al O O O La Al O O O La Al O O O La Al O O O O Pt Pt O O O O Pt Pt O O O O Pt Pt O O O O Pt Pt O O O O Pt Pt O O O O Pt Pt O O O O Pt Pt O O O O Pt Pt O O O O Pt Pt O O O O Pt Pt O O O O Pt Pt O O O O Pt Pt O O O O Pt Pt O O O O Pt Pt O O O O Pt Pt O O O O Pt Pt O O O O Pt Pt O O O O Pt Pt O O O O Pt Pt O O O O Pt Pt O O O O Pt Pt O O", "substrate_atoms": 105, "positions_from_the_learned_potential_A": [[-5.66, 4.32, 6.52], [-3.77, 10.61, 7.49], [-1.89, 8.16, 7.6], [-3.77, 7.87, 7.42], [-1.89, 6.62, 8.73], [-1.89, 9.23, 9.05], [-3.78, 7.99, 10.23], [-5.66, 5.34, 10.21], [0.0, 0.02, 10.21], [-5.66, 4.06, 11.62], [-1.89, 6.72, 11.5], [-3.77, 5.34, 12.88], [-1.89, 8.01, 12.88], [-3.77, 8.01, 12.88], [-1.89, 6.67, 14.22], [-5.66, 4.0, 14.22], [-3.77, 8.01, 15.55], [-1.89, 5.34, 15.55], [-3.77, 5.34, 15.55], [-1.89, 9.34, 16.89], [-1.89, 6.67, 16.89], [-3.77, 5.34, 18.22], [-1.89, 8.01, 18.22], [-3.77, 8.01, 18.22], [-1.87, 6.72, 19.59], [-5.66, 4.08, 19.43], [-3.76, 8.0, 20.91], [-1.91, 5.34, 20.87], [-3.77, 5.37, 20.79], [-1.86, 9.15, 21.94], [-1.87, 6.56, 22.37], [-3.76, 5.41, 23.74], [-1.87, 8.11, 23.55], [-3.78, 8.0, 23.39], [-5.58, 4.35, 24.36], [1.89, 4.32, 6.52], [0.0, 5.28, 7.49], [1.89, 2.82, 7.6], [0.0, 2.53, 7.42], [-5.66, 6.62, 8.73], [1.89, 3.9, 9.05], [-0.0, 2.65, 10.23], [1.89, 5.34, 10.21], [0.0, 5.36, 10.21], [1.89, 4.06, 11.62], [-5.66, 6.72, 11.5], [0.0, 0.0, 12.88], [1.89, 2.67, 12.88], [0.0, 2.67, 12.88], [-5.66, 6.67, 14.22], [1.89, 4.0, 14.22], [0.0, 2.67, 15.55], [-5.66, 5.34, 15.55], [0.0, 0.0, 15.55], [1.89, 4.0, 16.89], [-5.66, 6.67, 16.89], [0.0, 0.0, 18.22], [-5.66, 8.01, 18.22], [0.0, 2.67, 18.22], [-5.7, 6.69, 19.54], [1.88, 4.0, 19.56], [0.01, 2.63, 20.87], [-5.65, 5.32, 20.85], [-3.78, 10.67, 20.86], [1.87, 4.03, 22.3], [-5.64, 6.6, 22.22], [-7.44, 5.38, 23.67], [-5.64, 7.96, 23.47], [-0.01, 2.68, 23.36], [-5.85, 6.86, 24.86], [-1.89, 4.32, 6.52], [-3.77, 5.28, 7.49], [-1.89, 2.82, 7.6], [0.0, 7.87, 7.42], [1.89, 6.62, 8.73], [-1.89, 3.9, 9.05], [-0.0, 7.99, 10.23], [-1.89, 5.34, 10.21], [-3.77, 5.36, 10.21], [-1.89, 4.06, 11.62], [-1.89, 1.38, 11.5], [0.0, 5.34, 12.88], [-1.89, 2.67, 12.88], [-3.77, 2.67, 12.88], [-1.89, 1.33, 14.22], [-1.89, 4.0, 14.22], [-0.0, 8.01, 15.55], [1.89, 5.34, 15.55], [0.0, 5.34, 15.55], [-1.89, 4.0, 16.89], [-1.89, 1.33, 16.89], [0.0, 5.34, 18.22], [-1.89, 2.67, 18.22], [-0.0, 8.01, 18.22], [-1.87, 1.35, 19.57], [-1.87, 4.04, 19.5], [-0.03, 8.02, 20.9], [1.91, 5.34, 20.91], [0.0, 5.34, 20.84], [-1.94, 3.98, 22.12], [1.89, 6.61, 22.31], [-0.07, 5.27, 23.41], [-1.92, 2.74, 23.42], [0.02, 7.91, 23.47], [-1.73, 3.95, 24.77], [2.83, 4.1, 47.24], [0.36, 3.27, 46.31], [0.89, 1.35, 46.0], [1.51, 4.9, 46.02], [-1.1, 1.2, 45.99], [2.66, 3.85, 44.74], [1.16, 1.72, 44.03], [2.34, 6.06, 43.12], [2.86, 4.13, 42.79], [-0.28, 2.35, 42.79], [0.88, 3.99, 42.48], [0.79, 1.2, 41.56], [3.07, 4.42, 40.82], [0.45, 3.39, 39.91], [0.98, 1.47, 39.58], [1.61, 5.02, 39.58], [-1.0, 1.32, 39.26], [2.67, 3.85, 38.35], [1.18, 1.74, 37.61], [2.33, 6.04, 36.7], [2.86, 4.12, 36.38], [-0.28, 2.34, 36.38], [0.88, 3.98, 36.06], [0.77, 1.17, 35.14], [3.05, 4.39, 34.4], [0.43, 3.36, 33.49], [0.96, 1.44, 33.17], [1.59, 5.0, 33.17], [-1.02, 1.3, 32.85], [2.65, 3.82, 31.93], [1.16, 1.71, 31.19], [2.33, 6.03, 30.25], [2.86, 4.1, 29.96], [-0.29, 2.34, 29.95], [0.87, 3.97, 29.64], [0.77, 1.23, 28.71], [3.08, 4.36, 27.98], [0.49, 3.47, 26.93], [1.08, 1.53, 26.74], [1.68, 5.1, 26.76], [-0.93, 1.39, 26.26], [2.76, 4.08, 25.42], [0.32, 5.88, 47.24], [-2.16, 5.05, 46.31], [-1.63, 3.13, 46.0], [-1.0, 6.68, 46.02], [-3.62, 2.98, 45.99], [0.14, 5.63, 44.74], [-1.36, 3.5, 44.03], [-0.18, 7.83, 43.12], [0.35, 5.91, 42.79], [-2.8, 4.13, 42.79], [-1.64, 5.77, 42.48], [-1.73, 2.98, 41.56], [0.56, 6.2, 40.82], [-2.07, 5.17, 39.91], [-1.53, 3.25, 39.58], [-0.9, 6.8, 39.58], [-3.52, 3.1, 39.26], [0.15, 5.63, 38.35], [-1.34, 3.51, 37.61], [-0.19, 7.82, 36.7], [0.34, 5.9, 36.38], [-2.8, 4.12, 36.38], [-1.64, 5.76, 36.06], [-1.75, 2.95, 35.14], [0.54, 6.17, 34.4], [-2.09, 5.14, 33.49], [-1.55, 3.22, 33.17], [-0.92, 6.78, 33.17], [-3.54, 3.08, 32.85], [0.13, 5.6, 31.93], [-1.36, 3.49, 31.19], [-0.19, 7.81, 30.27], [0.34, 5.89, 29.97], [-2.8, 4.1, 29.97], [-1.65, 5.74, 29.68], [-1.69, 2.98, 28.68], [0.57, 6.22, 28.02], [-2.04, 5.22, 27.08], [-1.53, 3.35, 26.68], [-0.87, 6.83, 26.75], [-3.53, 3.16, 26.42], [0.4, 5.93, 25.53], [-2.2, 7.66, 47.24], [-4.67, 6.83, 46.31], [-4.14, 4.91, 46.0], [-3.52, 8.46, 46.02], [-6.14, 4.76, 45.99], [-2.37, 7.41, 44.74], [-3.88, 5.27, 44.03], [-2.7, 9.61, 43.12], [-2.17, 7.69, 42.79], [-5.32, 5.91, 42.79], [-4.16, 7.55, 42.48], [-4.24, 4.76, 41.56], [-1.96, 7.98, 40.82], [-4.58, 6.95, 39.91], [-4.05, 5.02, 39.58], [-3.42, 8.58, 39.58], [-6.03, 4.88, 39.26], [-2.37, 7.41, 38.35], [-3.86, 5.29, 37.61], [-2.7, 9.6, 36.7], [-2.17, 7.68, 36.38], [-5.32, 5.9, 36.38], [-4.16, 7.54, 36.06], [-4.26, 4.73, 35.14], [-1.98, 7.95, 34.4], [-4.6, 6.92, 33.49], [-4.07, 5.0, 33.17], [-3.44, 8.56, 33.17], [-6.05, 4.86, 32.85], [-2.38, 7.38, 31.93], [-3.88, 5.27, 31.19], [-2.71, 9.59, 30.27], [-2.18, 7.66, 29.96], [-5.34, 5.88, 29.97], [-4.17, 7.52, 29.7], [-4.27, 4.7, 28.81], [-2.02, 7.91, 27.98], [-4.52, 6.98, 27.12], [-4.03, 5.07, 26.78], [-3.41, 8.58, 26.7], [-6.02, 4.92, 26.81], [-2.26, 7.36, 25.38]], "relaxed_positions_A": [[-5.66, 4.32, 6.52], [-3.77, 10.61, 7.49], [-1.89, 8.16, 7.6], [-3.77, 7.87, 7.42], [-1.89, 6.62, 8.73], [-1.89, 9.23, 9.05], [-3.78, 7.99, 10.23], [-5.66, 5.34, 10.21], [0.0, 0.02, 10.21], [-5.66, 4.06, 11.62], [-1.89, 6.72, 11.5], [-3.77, 5.34, 12.88], [-1.89, 8.01, 12.88], [-3.77, 8.01, 12.88], [-1.89, 6.67, 14.22], [-5.66, 4.0, 14.22], [-3.77, 8.01, 15.55], [-1.89, 5.34, 15.55], [-3.77, 5.34, 15.55], [-1.89, 9.34, 16.89], [-1.89, 6.67, 16.89], [-3.77, 5.34, 18.22], [-1.89, 8.01, 18.22], [-3.77, 8.01, 18.22], [-1.88, 6.7, 19.57], [-5.66, 4.01, 19.56], [-3.76, 8.03, 20.93], [-1.92, 5.34, 20.84], [-3.78, 5.39, 20.82], [-1.81, 9.35, 22.23], [-1.91, 6.64, 22.3], [-3.71, 5.5, 23.6], [-1.79, 8.12, 23.67], [-3.75, 8.11, 23.44], [-5.2, 4.3, 24.72], [1.89, 4.32, 6.52], [0.0, 5.28, 7.49], [1.89, 2.82, 7.6], [0.0, 2.53, 7.42], [-5.66, 6.62, 8.73], [1.89, 3.9, 9.05], [-0.0, 2.65, 10.23], [1.89, 5.34, 10.21], [0.0, 5.36, 10.21], [1.89, 4.06, 11.62], [-5.66, 6.72, 11.5], [0.0, 0.0, 12.88], [1.89, 2.67, 12.88], [0.0, 2.67, 12.88], [-5.66, 6.67, 14.22], [1.89, 4.0, 14.22], [0.0, 2.67, 15.55], [-5.66, 5.34, 15.55], [0.0, 0.0, 15.55], [1.89, 4.0, 16.89], [-5.66, 6.67, 16.89], [0.0, 0.0, 18.22], [-5.66, 8.01, 18.22], [0.0, 2.67, 18.22], [-5.7, 6.68, 19.56], [1.9, 4.0, 19.59], [0.03, 2.63, 20.87], [-5.64, 5.35, 20.9], [-3.75, 10.66, 20.94], [1.85, 4.04, 22.32], [-5.61, 6.68, 22.25], [-7.44, 5.35, 23.61], [-5.68, 8.03, 23.6], [-0.05, 2.72, 23.37], [-6.02, 6.74, 24.82], [-1.89, 4.32, 6.52], [-3.77, 5.28, 7.49], [-1.89, 2.82, 7.6], [0.0, 7.87, 7.42], [1.89, 6.62, 8.73], [-1.89, 3.9, 9.05], [-0.0, 7.99, 10.23], [-1.89, 5.34, 10.21], [-3.77, 5.36, 10.21], [-1.89, 4.06, 11.62], [-1.89, 1.38, 11.5], [0.0, 5.34, 12.88], [-1.89, 2.67, 12.88], [-3.77, 2.67, 12.88], [-1.89, 1.33, 14.22], [-1.89, 4.0, 14.22], [0.0, 8.01, 15.55], [1.89, 5.34, 15.55], [0.0, 5.34, 15.55], [-1.89, 4.0, 16.89], [-1.89, 1.33, 16.89], [0.0, 5.34, 18.22], [-1.89, 2.67, 18.22], [0.0, 8.01, 18.22], [-1.86, 1.35, 19.6], [-1.89, 4.03, 19.52], [-0.05, 8.02, 20.89], [1.91, 5.33, 20.92], [-0.01, 5.35, 20.85], [-1.99, 4.01, 22.14], [1.94, 6.59, 22.33], [-0.08, 5.24, 23.36], [-1.94, 2.72, 23.41], [0.01, 7.76, 23.44], [-1.91, 3.86, 24.76], [2.54, 3.9, 47.15], [0.07, 3.08, 46.22], [0.6, 1.16, 45.91], [1.22, 4.71, 45.93], [-1.39, 1.01, 45.9], [2.37, 3.66, 44.65], [0.87, 1.52, 43.94], [2.05, 5.86, 43.03], [2.57, 3.94, 42.7], [-0.57, 2.15, 42.7], [0.59, 3.8, 42.39], [0.5, 1.0, 41.47], [2.78, 4.23, 40.73], [0.16, 3.2, 39.82], [0.69, 1.27, 39.49], [1.32, 4.83, 39.49], [-1.29, 1.13, 39.17], [2.38, 3.66, 38.26], [0.89, 1.54, 37.52], [2.04, 5.85, 36.61], [2.57, 3.93, 36.28], [-0.57, 2.15, 36.29], [0.59, 3.79, 35.97], [0.48, 0.98, 35.05], [2.76, 4.2, 34.31], [0.14, 3.17, 33.4], [0.67, 1.25, 33.08], [1.3, 4.8, 33.08], [-1.31, 1.1, 32.76], [2.36, 3.63, 31.84], [0.87, 1.51, 31.1], [2.04, 5.82, 30.18], [2.56, 3.89, 29.87], [-0.59, 2.13, 29.88], [0.57, 3.77, 29.57], [0.44, 1.0, 28.64], [2.75, 4.09, 27.88], [0.19, 3.27, 26.89], [0.76, 1.33, 26.68], [1.37, 4.87, 26.68], [-1.23, 1.2, 26.19], [2.45, 3.91, 25.26], [0.03, 5.68, 47.15], [-2.45, 4.86, 46.22], [-1.92, 2.94, 45.91], [-1.29, 6.49, 45.93], [-3.91, 2.79, 45.9], [-0.15, 5.44, 44.65], [-1.65, 3.3, 43.94], [-0.47, 7.64, 43.03], [0.06, 5.72, 42.7], [-3.09, 3.93, 42.7], [-1.93, 5.57, 42.39], [-2.02, 2.78, 41.47], [0.27, 6.0, 40.73], [-2.36, 4.98, 39.82], [-1.82, 3.05, 39.49], [-1.19, 6.61, 39.49], [-3.81, 2.91, 39.17], [-0.14, 5.44, 38.26], [-1.63, 3.32, 37.52], [-0.48, 7.63, 36.61], [0.06, 5.71, 36.28], [-3.09, 3.93, 36.29], [-1.93, 5.57, 35.97], [-2.04, 2.76, 35.05], [0.25, 5.98, 34.31], [-2.37, 4.95, 33.4], [-1.84, 3.02, 33.08], [-1.21, 6.58, 33.08], [-3.83, 2.88, 32.76], [-0.16, 5.41, 31.84], [-1.65, 3.29, 31.1], [-0.49, 7.61, 30.17], [0.05, 5.69, 29.89], [-3.09, 3.91, 29.87], [-1.93, 5.55, 29.57], [-2.01, 2.74, 28.63], [0.27, 5.98, 27.96], [-2.44, 4.98, 27.01], [-1.83, 3.14, 26.64], [-1.2, 6.57, 26.73], [-3.83, 2.86, 26.42], [0.07, 5.72, 25.52], [-2.49, 7.46, 47.15], [-4.96, 6.64, 46.22], [-4.43, 4.72, 45.91], [-3.81, 8.27, 45.93], [-6.43, 4.57, 45.9], [-2.66, 7.22, 44.65], [-4.17, 5.08, 43.94], [-2.99, 9.42, 43.03], [-2.46, 7.5, 42.7], [-5.61, 5.71, 42.7], [-4.45, 7.35, 42.39], [-4.53, 4.56, 41.47], [-2.25, 7.78, 40.73], [-4.87, 6.75, 39.82], [-4.34, 4.83, 39.49], [-3.71, 8.39, 39.49], [-6.32, 4.69, 39.17], [-2.65, 7.22, 38.26], [-4.15, 5.1, 37.52], [-2.99, 9.41, 36.61], [-2.46, 7.49, 36.28], [-5.61, 5.71, 36.29], [-4.44, 7.34, 35.97], [-4.55, 4.53, 35.05], [-2.27, 7.76, 34.31], [-4.89, 6.73, 33.4], [-4.36, 4.8, 33.08], [-3.73, 8.36, 33.08], [-6.34, 4.66, 32.76], [-2.67, 7.19, 31.84], [-4.17, 5.07, 31.1], [-3.01, 9.38, 30.17], [-2.48, 7.46, 29.87], [-5.63, 5.69, 29.87], [-4.47, 7.32, 29.59], [-4.5, 4.57, 28.65], [-2.35, 7.7, 27.89], [-4.85, 6.68, 27.05], [-4.47, 4.72, 26.65], [-3.75, 8.31, 26.61], [-6.43, 4.68, 26.78], [-2.47, 7.19, 25.31]], "largest_force_eV_per_A": 0.013}, "notes_on_the_results": {"warnings": ["LaAlO₃'s bare levels, and so the dipole, are those of its partly filled plane, and may be far from a real surface's. So may the line-up, where the crystals hardly bond.", "Alone, the slab of PtO₂ has states deep in its gap, as a face that isn't fully reconstructed does. Its bare levels, the dipole and the work may therefore be far from a real surface's, and so may the line-up where the crystals hardly bond.", "The joined cell has next to no gap in r²SCAN, so the offsets depend on how the states there are filled.", "The joined cell has rearranged, moving an atom of O in LaAlO₃ by 2.6 Å, and another search could end elsewhere."]}, "run_times": ["structure search with the learned potential PET-MAD and D3 (231 atoms): 895 s on 16 vCPUs (AMD EPYC).", "r²SCAN+rVV10 potentials and edges of a bulk crystal in our DFT code, 2 runs (5 to 6 atoms): 4 to 5 s each on 16 vCPUs (AMD EPYC).", "HSE06 band edges of a bulk crystal in our DFT code, 2 runs (5 to 6 atoms): 5 to 6 s each on 16 vCPUs (AMD EPYC).", "r²SCAN+rVV10 relaxation of a slab in our DFT code, 4 runs (105 to 231 atoms): 98 to 3,661 s each on 16 vCPUs (AMD EPYC).", "r²SCAN+rVV10 single point of a slab in our DFT code, 3 runs (105 to 231 atoms): 41 to 345 s each on 16 vCPUs (AMD EPYC, Intel Xeon)."]}